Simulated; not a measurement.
{"formula": "HfNi6Al6", "space_group": "Immm", "property": "orbital make-up of the electronic states", "method": {"name": "r²SCAN, with Löwdin's projections of the states", "program": "our DFT code", "known_error": "In our tests on 61 crystals, our DFT code and VASP agreed within 0.05 eV on a centre and 1 point on a share nine times in ten, but another choice of orbitals often changes a share by 10 to 60% of itself, and typically moves a centre by 0.1 eV, or by 0.3 for an early metal's d and 0.7 for a metal's p."}, "notes": ["Our DFT code projects the states on free atoms' orbitals, made orthogonal by Löwdin's method, and our own script averages over energy, so counts and shares are approximate.", "A shell's centre is the mean energy of the middle 80% of its filled states, over all its element's atoms, and its marks are the means around their 10% and 90% points. Its count includes its share of the bonds, so a formally empty shell has one too.", "Energies are from the Fermi level, and states are counted down to −12 eV, or −17 for Hf 5d and Al 3p. A shell may have gaps between its marks, so its centre is a mean and needn't be a level. Weight in a distant band can pull a mark far out, and the centre too.", "Densities of states are of both spins, and are converged to about 5%, except beside narrow peaks and in dips. Those at the Fermi level are averaged over about 0.1 eV, so beside a steep edge they take in its tail.", "The rest of the states lies in shells that aren't named, such as most elements' outer s, or in no orbital, as between the atoms. Most metals' empty p shells aren't projected on, so their neighbours' counts and shares take in part of that weight.", "These states are calculated without spin–orbit coupling, which would split Hf 5d."], "caution": "The crystal's structure or ground state is in some doubt; see the notes after the results.", "values": {"filled_shells": {"Hf 5d": {"electrons_per_atom": 3.3, "centre_eV": -2.69, "lower_mark_eV": -6.0, "upper_mark_eV": -0.4}, "Ni 3d": {"electrons_per_atom": 8.9, "centre_eV": -2.3, "lower_mark_eV": -4.0, "upper_mark_eV": -1.0}, "Al 3p": {"electrons_per_atom": 2.4, "centre_eV": -3.99, "lower_mark_eV": -8.0, "upper_mark_eV": -0.8}}, "states_at_the_fermi_level_per_eV_per_atom": 0.49, "mean_states_per_eV_per_atom_in_ranges_from_the_fermi_level": {"−1.5 to 0 eV": 0.99, "−0.3 to 0 eV": 0.51, "0 to 0.3 eV": 0.47, "0 to 1.5 eV": 0.39}, "shares_at_the_fermi_level_percent": {"Ni 3d": 51, "Al 3p": 29, "Hf 5d": 14, "the rest": 6}, "states_at_the_fermi_level_per_eV_per_atom_of_its_element": {"Hf 5d": 0.88, "Ni 3d": 0.54, "Al 3p": 0.31}}, "structure": {"cell": {"a": 4.851, "b": 8.174, "c": 8.445}, "sites": [["Hf", "2a", 0, 0, 0], ["Ni", "4h", 0, 0.2671, 0.5], ["Ni", "8k", 0.25, 0.25, 0.25], ["Al", "4g", 0, 0.3374, 0], ["Al", "4i", 0, 0, 0.3447], ["Al", "4j", 0.5, 0, 0.1878]], "relaxed_in": "r²SCAN", "starting_structure": "a guess, made by putting other elements into another crystal's structure, and relaxing or resizing it with learned potentials"}, "ground_state": {"method": "r²SCAN", "program": "our DFT code", "energy_above_hull_meV_per_atom": 86, "magnetic_order": "ferromagnetic", "kind_of_order_is_decided_in_this_method": false}, "notes_on_the_results": {"notes": ["Within 1.5 eV of the Fermi level the density of states, per eV and atom and averaged over about 0.1 eV, is highest (2.27) at −1.30 eV. Within 1.5 eV of the Fermi level it is lowest (0.25) at +1.35 eV.", "The remaining notes are on the crystal's structure and ground state.", "The magnetic order is undecided, since the lowest states are too close to rank with confidence. DFT often gives a metal weak moments that the real one lacks, so this one's may not be real."]}, "run_times": {"this_property": ["Our DFT code, r²SCAN single point with density of states (13 atoms, 9×9×9 k-mesh, 16×16×16 k-mesh for the density of states, spin-polarised): 2.5 min on 16 vCPUs (Intel Xeon)."]}}